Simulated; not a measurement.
{"series": "Light impurities in W₂C, at W vacancies", "what_changes": "the guest", "about": "These values are gathered from the members' own records, and the series may have further members that aren't given here. A pair of members is compared in the methods that have both. The methods disagree on it if two put it in opposite orders, each by more than any stated margin, and it's otherwise too close to tell if one is within that margin. Signs are counted likewise. A percentage is null where the mean size is within the margin. Agreement between methods doesn't show that they're right.", "quantities": [{"quantity": "the static solution energy from the guest's element, with the removed atom going to its own pure element, in eV", "methods_and_checks": ["Calculated in VASP, in an ideal crystal, at r²SCAN's structures, which began from learned potentials' searches. The other methods are single points. We found no sound measurement for this sort of guest and host, so these values are unchecked."], "members": [{"member": "H", "note": "The guest's element is taken as H₂ gas.", "r²SCAN": 1.27, "r²SCAN+rVV10": 1.4, "PBEsol": 1.63, "RPBE": 1.47}, {"member": "N", "note": "The guest's element is taken as N₂ gas. This crystal has empty places, and in the lowest interstitial at least one of its atoms has left its own site, which may take a high barrier. The values assume that such an atom stays near, though it may go off altogether and leave the guest with a vacancy. By the quicker settings, the guest in the undisturbed crystal lies about 0.2 eV higher, and would have a higher solution energy, a stronger binding to vacancies and perhaps a lower barrier, by up to that much. Its own record lists a doubt.", "r²SCAN": 1.35, "r²SCAN+rVV10": 1.37, "PBEsol": 1.56, "RPBE": 1.84}, {"member": "O", "note": "The guest's element is taken as O₂ gas.", "r²SCAN": -0.46, "r²SCAN+rVV10": -0.43, "PBEsol": 0.1, "RPBE": 0.14}, {"member": "F", "note": "The guest's element is taken as F₂ gas.", "r²SCAN": -0.66, "r²SCAN+rVV10": -0.61, "PBEsol": 0.2, "RPBE": 0.1}, {"member": "Cl", "note": "The guest's element is taken as Cl₂ gas. That vacancy isn't a plain one: with the guest a host atom leaves its site.", "r²SCAN": 2.84, "r²SCAN+rVV10": 2.72, "PBEsol": 3.08, "RPBE": 3.4}], "agreement": {"margin": 0.03, "all methods": {"on_each_member's_sign": {"agree": 3, "disagree": 2}, "on_each_pair's_order": {"agree": 8, "disagree": 2}}, "r²SCAN+rVV10 against r²SCAN": {"on_each_member's_sign": {"agree": 5, "disagree": 0}, "on_each_pair's_order": {"agree": 9, "disagree": 0, "too_close_to_tell": 1}, "mean_difference": 0.022, "mean_absolute_difference_as_percent_of_the_mean_size": 5.3, "mean_absolute_difference_in_changes_between_members_as_percent_of_their_mean_size": 6.0}, "PBEsol against r²SCAN": {"on_each_member's_sign": {"agree": 3, "disagree": 2}, "on_each_pair's_order": {"agree": 8, "disagree": 2}, "mean_difference": 0.446, "mean_absolute_difference_as_percent_of_the_mean_size": 33.9, "mean_absolute_difference_in_changes_between_members_as_percent_of_their_mean_size": 18.4}, "RPBE against r²SCAN": {"on_each_member's_sign": {"agree": 3, "disagree": 2}, "on_each_pair's_order": {"agree": 10, "disagree": 0}, "mean_difference": 0.522, "mean_absolute_difference_as_percent_of_the_mean_size": 39.7, "mean_absolute_difference_in_changes_between_members_as_percent_of_their_mean_size": 14.0}}}, {"quantity": "the static binding energy of an interstitial guest to the vacancy, positive where they attract, in eV", "methods_and_checks": ["Calculated in VASP, in an ideal crystal, at r²SCAN's structures, which began from learned potentials' searches. The other methods are single points. We found no sound measurement for this sort of guest and host, so these values are unchecked."], "members": [{"member": "H", "r²SCAN": 0.71, "r²SCAN+rVV10": 0.7, "PBEsol": 0.59, "RPBE": 0.66}, {"member": "N", "note": "This crystal has empty places, and in the lowest interstitial at least one of its atoms has left its own site, which may take a high barrier. The values assume that such an atom stays near, though it may go off altogether and leave the guest with a vacancy. By the quicker settings, the guest in the undisturbed crystal lies about 0.2 eV higher, and would have a higher solution energy, a stronger binding to vacancies and perhaps a lower barrier, by up to that much. Its own record lists a doubt.", "r²SCAN": 0.97, "r²SCAN+rVV10": 0.96, "PBEsol": 0.91, "RPBE": 0.98}, {"member": "O", "r²SCAN": 1.34, "r²SCAN+rVV10": 1.38, "PBEsol": 1.47, "RPBE": 1.43}, {"member": "F", "r²SCAN": 1.95, "r²SCAN+rVV10": 1.98, "PBEsol": 2.09, "RPBE": 1.97}, {"member": "Cl", "note": "That vacancy isn't a plain one: with the guest a host atom leaves its site.", "r²SCAN": 3.81, "r²SCAN+rVV10": 3.91, "PBEsol": 4.01, "RPBE": 3.78}], "agreement": {"margin": 0.03, "all methods": {"on_each_member's_sign": {"agree": 5, "disagree": 0}, "on_each_pair's_order": {"agree": 10, "disagree": 0}}, "r²SCAN+rVV10 against r²SCAN": {"on_each_member's_sign": {"agree": 5, "disagree": 0}, "on_each_pair's_order": {"agree": 10, "disagree": 0}, "mean_difference": 0.03, "mean_absolute_difference_as_percent_of_the_mean_size": 2.2, "mean_absolute_difference_in_changes_between_members_as_percent_of_their_mean_size": 3.8}, "PBEsol against r²SCAN": {"on_each_member's_sign": {"agree": 5, "disagree": 0}, "on_each_pair's_order": {"agree": 10, "disagree": 0}, "mean_difference": 0.058, "mean_absolute_difference_as_percent_of_the_mean_size": 7.4, "mean_absolute_difference_in_changes_between_members_as_percent_of_their_mean_size": 11.7}, "RPBE against r²SCAN": {"on_each_member's_sign": {"agree": 5, "disagree": 0}, "on_each_pair's_order": {"agree": 10, "disagree": 0}, "mean_difference": 0.008, "mean_absolute_difference_as_percent_of_the_mean_size": 2.3, "mean_absolute_difference_in_changes_between_members_as_percent_of_their_mean_size": 4.6}}}]}